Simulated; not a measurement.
{"series": "The head-to-tail 90° wall on (011), a twin that exchanges b and c, by the operation (a,c,b), moving so that each oxygen stays within its own tetrahedron of cations, with Al in place of a cation, with a charge of −1, at (0, 0, 0) of the non-polar parent's cell, in a supercell of 264 sites", "what_changes": "the crystal", "about": "These values are gathered from the members' own records, and the series may have further members that aren't given here. A pair of members is compared in the methods that have both. The methods disagree on it if two put it in opposite orders, each by more than any stated margin, and it's otherwise too close to tell if one is within that margin. Signs are counted likewise. A percentage is null where the mean size is within the margin. Agreement between methods doesn't show that they're right.", "quantities": [{"quantity": "the defect's binding energy to the wall, in eV", "methods_and_checks": ["Plane-wave PAW DFT at 0 K in the DFT code. The structures are r²SCAN+rVV10's, and the other methods are single points on those, scaled to their own lattices. No measured binding energy was found. In cells of 1.5 to 2.25 times the area, those of 54 cases in wurtzites changed on average by 7% of their mean size (one more took another form), three in PbTiO₃ by 27% and nine in HfO₂ by 23%."], "members": [{"member": "HfO₂", "note": "The potential steps by 0.10 V at the wall, and the periodic cell distorts that, which can move this charged defect's energies by about 0.05 eV. At 1 of its places the flat wall was no minimum, and all or part of it moved with no barrier.", "r²SCAN+rVV10": 0.326, "r²SCAN": 0.294, "PBEsol": 0.274, "LDA": 0.306, "HSE06": 0.264}, {"member": "Hf₀.₅Zr₀.₅O₂ (ordered, in planes that alternate along a)", "note": "The potential steps by 0.17 V at the wall, and the periodic cell distorts that, which can move this charged defect's energies by about 0.08 eV. At 2 of its places the flat wall was no minimum, and all or part of it moved with no barrier.", "r²SCAN+rVV10": 0.289, "r²SCAN": 0.258, "PBEsol": 0.251, "LDA": 0.277, "HSE06": 0.239}], "agreement": {"margin": 0.02, "all methods": {"on_each_member's_sign": {"agree": 2, "disagree": 0}, "on_each_pair's_order": {"agree": 1, "disagree": 0}}, "r²SCAN against r²SCAN+rVV10": {"on_each_member's_sign": {"agree": 2, "disagree": 0}, "on_each_pair's_order": {"agree": 1, "disagree": 0}, "mean_difference": -0.0315, "mean_absolute_difference_as_percent_of_the_mean_size": 10.2, "mean_absolute_difference_in_changes_between_members_as_percent_of_their_mean_size": 2.7}, "PBEsol against r²SCAN+rVV10": {"on_each_member's_sign": {"agree": 2, "disagree": 0}, "on_each_pair's_order": {"agree": 1, "disagree": 0}, "mean_difference": -0.045, "mean_absolute_difference_as_percent_of_the_mean_size": 14.6, "mean_absolute_difference_in_changes_between_members_as_percent_of_their_mean_size": 37.8}, "LDA against r²SCAN+rVV10": {"on_each_member's_sign": {"agree": 2, "disagree": 0}, "on_each_pair's_order": {"agree": 1, "disagree": 0}, "mean_difference": -0.016, "mean_absolute_difference_as_percent_of_the_mean_size": 5.2, "mean_absolute_difference_in_changes_between_members_as_percent_of_their_mean_size": 21.6}, "HSE06 against r²SCAN+rVV10": {"on_each_member's_sign": {"agree": 2, "disagree": 0}, "on_each_pair's_order": {"agree": 1, "disagree": 0}, "mean_difference": -0.056, "mean_absolute_difference_as_percent_of_the_mean_size": 18.2, "mean_absolute_difference_in_changes_between_members_as_percent_of_their_mean_size": 32.4}}}, {"quantity": "the highest climb to pass the defect, in the harder direction, less the clean wall's barrier, in eV", "methods_and_checks": ["Plane-wave PAW DFT at 0 K in the DFT code. The structures are r²SCAN+rVV10's, and the other methods are single points on those, scaled to their own lattices. These barriers are for a periodic cell, and none has been checked against a measurement. In AlN eight defects' effects on one changed by 100% of their mean size, on average, in a cell of twice the area."], "members": [{"member": "HfO₂", "note": "The potential steps by 0.10 V at the wall, and the periodic cell distorts that, which can move this charged defect's energies by about 0.05 eV. At 1 of its places the flat wall was no minimum, and all or part of it moved with no barrier.", "r²SCAN+rVV10": 0.363, "r²SCAN": 0.323, "PBEsol": 0.307, "LDA": 0.345, "HSE06": 0.295}, {"member": "Hf₀.₅Zr₀.₅O₂ (ordered, in planes that alternate along a)", "note": "The potential steps by 0.17 V at the wall, and the periodic cell distorts that, which can move this charged defect's energies by about 0.08 eV. At 2 of its places the flat wall was no minimum, and all or part of it moved with no barrier.", "r²SCAN+rVV10": 0.345, "r²SCAN": 0.305, "PBEsol": 0.302, "LDA": 0.34, "HSE06": 0.283}], "agreement": {"margin": 0.02, "all methods": {"on_each_member's_sign": {"agree": 2, "disagree": 0}, "on_each_pair's_order": {"agree": 0, "disagree": 0, "too_close_to_tell": 1}}, "r²SCAN against r²SCAN+rVV10": {"on_each_member's_sign": {"agree": 2, "disagree": 0}, "on_each_pair's_order": {"agree": 0, "disagree": 0, "too_close_to_tell": 1}, "mean_difference": -0.04, "mean_absolute_difference_as_percent_of_the_mean_size": 11.3, "mean_absolute_difference_in_changes_between_members_as_percent_of_their_mean_size": null}, "PBEsol against r²SCAN+rVV10": {"on_each_member's_sign": {"agree": 2, "disagree": 0}, "on_each_pair's_order": {"agree": 0, "disagree": 0, "too_close_to_tell": 1}, "mean_difference": -0.0495, "mean_absolute_difference_as_percent_of_the_mean_size": 14.0, "mean_absolute_difference_in_changes_between_members_as_percent_of_their_mean_size": null}, "LDA against r²SCAN+rVV10": {"on_each_member's_sign": {"agree": 2, "disagree": 0}, "on_each_pair's_order": {"agree": 0, "disagree": 0, "too_close_to_tell": 1}, "mean_difference": -0.0115, "mean_absolute_difference_as_percent_of_the_mean_size": 3.2, "mean_absolute_difference_in_changes_between_members_as_percent_of_their_mean_size": null}, "HSE06 against r²SCAN+rVV10": {"on_each_member's_sign": {"agree": 2, "disagree": 0}, "on_each_pair's_order": {"agree": 0, "disagree": 0, "too_close_to_tell": 1}, "mean_difference": -0.065, "mean_absolute_difference_as_percent_of_the_mean_size": 18.4, "mean_absolute_difference_in_changes_between_members_as_percent_of_their_mean_size": null}}}]}